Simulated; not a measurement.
{"film": "amorphous In–Ga–Zn oxide (In:Ga:Zn = 4:1:1)", "defect": "one added F", "series": "Added F atoms in amorphous In–Ga–Zn oxide (In:Ga:Zn = 4:1:1), from site to site", "method": "Plane-wave PAW DFT in our DFT code, at the one k-point (¼, ¼, ¼) and at the film's own fixed lattice. r²SCAN found the structures, with the middle of a smooth cutoff at 330 eV in the searches and then at 540 eV. HSE06, DD-PBE0 and HISS are single points at those structures, at 510 eV. DD-PBE0 has 1/ε∞ = 0.257 of exact exchange, by the film's calculated ε∞, and HISS is a double range-separated hybrid. An even number of electrons was relaxed without spin, and then tested for a lower magnetic state in r²SCAN, but not in the hybrids. \"HSE06, relaxed\" is no single point, but has each structure converged again in HSE06. At each charge DFT relaxed starting structures about the site. Where a first round of those gave a form of the wanted sort, with an even number of electrons, a learned potential proposed more. The lowest form of that sort was taken, which needn't be the lowest in the cell. Where hops were searched, it then settled, step by step, into any lower minimum that it reaches with its charge kept, either over less than 0.2 eV or, if that minimum is no hop away, by a way no higher than its lowest hop. The film wasn't annealed about it. Only the ion F⁻ was searched, between the film's atoms or in the place of an O that it pushes out. The first starts lay within about 3.5 Å of the chosen O, and were followed wherever they relaxed to. A hop moves the defect by over 1.5 Å, or changes which anions are bonded to each other. It keeps its charge all the way, and in r²SCAN has a barrier back of at least 0.15 eV. Ways on which the charge leaves for a band weren't aimed at, and don't count. A move of under 2.5 Å counts only if the ion both loses a metal and gains one. Changing places with an O was hardly searched. A hop may only cross the void that it's in, and leaving that can take several times as much, so the lowest doesn't show how mobile it is. A hop's barrier is r²SCAN's highest saddle over the start, with no zero-point energy or correction for images. Where it has several, those within 0.1 eV of that one were tested too, and some lower ones, as where its prefactor is large. Its rate adds the waiting time over any of them that lengthens the wait by a quarter or more in some method. An untested one may still be the slowest. A rate is along that one way, and counts no time in any minimum but the start. A hop's end may fall further. A single hop may be undone, so these aren't the activation energies of diffusion. Climbing-image nudged elastic bands (NEBs) ran towards the likeliest neighbouring minima. A saddle was sought at each hump, and any that converged was relaxed down both sides, until saddles, or NEBs with no hump, joined the two ends, or a few rounds had run. The lowest hops found are given, with each sort of end in turn. Rates are from harmonic transition-state theory with quantum modes and no thermal expansion, times Skodje and Truhlar's tunnelling factor for a parabolic barrier. A prefactor is one saddle's rate divided by exp(−barrier/kT), so it includes the zero-point energy, which the barrier leaves out. Every method's rate has r²SCAN's prefactor, in which any other mode within 15 cm⁻¹ of zero counts as 15. The modes are the whole cell's, at the lower cutoff. Structures and charges are r²SCAN's. A way that was still unjoined after a few rounds of NEBs was dropped, unless those put it under every joined hop, in which case more were run. In, Ga and Zn count as bonded to O, F or N within 2.65, 2.35 and 2.5 Å, and to Cl within 0.35 more. Two anions are bonded within 2.1 Å, or 2.3 with Cl. A metal's count of O leaves out an added O₂. Its bond to O is broken or made if it passes that length by 0.15 Å on both sides.", "film's_making": "The film is modelled by 7 cubic, periodic and stoichiometric cells of 174 atoms, with no surface and no hydrogen of their own. A learned potential cooled each from a melt, at 10 K/ps from 1,900 to 700 K, at no pressure. 1 more of this film's cells was dropped for beginning to crystallise. r²SCAN relaxed the cells to zero pressure, though a cube keeps a shear stress of about 1 GPa, and aged them: it put a vacancy (neutral, and +2) or a proton at each O, or a hydride beside each metal atom, relaxed, undid that and relaxed again, and kept any form that was over 0.04 eV lower with no O–O or metal–metal bond. A wider search can still find lower ones. A sputtered or ALD film isn't made so, and its structure may differ.", "known_errors": "At 14 sites of seven such defects in two compositions, r²SCAN's search was repeated with about twice the starts and paths. Two, of F and Cl in an O's place, found lower starts and hadn't ended. Of the others' 14 lowest barriers, eight stayed within 0.05 eV, and six fell, by 3 to 23%, so a lower hop is often missed. Converged again in cells four times as large, in r²SCAN at the lower cutoff, 13 barriers moved by 0.06 eV (root mean square; 4% of their mean), and one of them by about 20%. Another, which moves 26 atoms, didn't converge there. At the same structures, 94 r²SCAN barriers, none of them O₂'s, differed in VASP by 0.05 eV (root mean square; 4% of their mean), and the oxide ion's by 9%. Against the RPA at the same structures, 131 barriers of F, Cl, N₂ and the oxide ion differed by 8% in r²SCAN, 4% in HSE06, 5% in DD-PBE0 and 14% in HISS (root mean squares, over their mean of 1.3 eV). These defects' prefactors weren't tested, and nor was the harmonic approximation.", "lab_check": "We know of no measured barrier or rate that is surely this defect's, so these values are unchecked.", "cell": {"atoms": "In48 Ga12 Zn12 O102", "side_Å": 13.05, "film's_density_g/cm³": 6.37}, "site": "cell 4, site 168, an O that was chosen at random, apart from its cell's others", "charges": [{"charge": "−1", "start": {"it_is": "a fluoride ion", "its_anions": [{"atom": "F", "its_metals_(and_how_many_O_each_has)": "In at 2.14 Å (5 O), In at 2.29 Å (5 O)", "Bader_charge_e": -0.81}]}, "search": "46 relaxations at neighbouring places, 73 NEBs and 58 saddles, some of which may be the same", "hops": [{"hop": "F moves to another place", "its_move_Å": 4.22, "its_metals": {"kept": "none", "lost": "In2", "gained": "In2Zn2"}, "saddles_on_the_way": 5, "film's_change": {"furthest_move": "F by 4.22 Å", "move_over_0.5_Å": "1 F, 2 Zn, 4 O and 3 In", "bonds_broken": "2 In–O and 3 Zn–O", "bonds_made": "5 In–O, 1 Ga–O and 3 Zn–O"}, "saddle": {"its_unstable_mode_moves_most": "F", "its_anions": [{"atom": "F", "its_metals_(and_how_many_O_each_has)": "Zn at 1.98 Å (4 O), In at 2.28 Å (6 O)", "Bader_charge_e": -0.81}], "atoms_within_3.5_Å_of_the_moving_F_xyz": "F 0.00 0.00 0.00; Zn -0.97 1.02 -1.39; In 1.07 -1.16 1.64; O -1.06 -1.03 -1.99; O -0.44 0.03 2.48; O 2.49 -0.06 0.52; In -2.26 -0.45 1.31; O -2.42 1.11 0.01; Ga 2.20 1.69 0.31; O 0.74 2.78 0.07; O 0.45 -2.80 0.48; Zn 0.66 -1.70 -2.60; In -1.28 -2.88 -0.78", "imaginary_wavenumber_cm⁻¹": 54}, "end": {"it_is": "a fluoride ion", "its_anions": [{"atom": "F", "its_metals_(and_how_many_O_each_has)": "In at 2.13 Å (5 O), Zn at 2.29 Å (5 O), Zn at 2.30 Å (4 O), In at 2.62 Å (4 O)", "Bader_charge_e": -0.81}]}, "end_over_the_start_eV": {"r²SCAN": 0.35, "HSE06": 0.37, "DD-PBE0": 0.38, "HISS": 0.46, "HSE06, relaxed": 0.38}, "barrier_eV": {"r²SCAN": 0.87, "HSE06": 0.87, "DD-PBE0": 0.87, "HISS": 0.94, "HSE06, relaxed": 0.89}, "barrier's_range_across_methods": {"eV": 0.07, "percent_of_their_mean": 8}, "zero-point_change_eV": 0.0, "rates": {"100 °C": {"prefactor_THz": 0.28, "log10_of_the_rate_per_second": {"r²SCAN": -0.3, "HSE06": -0.3, "DD-PBE0": -0.4, "HISS": -1.2, "HSE06, relaxed": -0.5}, "range_in_decades": 1.0}, "250 °C": {"prefactor_THz": 0.26, "log10_of_the_rate_per_second": {"r²SCAN": 3.1, "HSE06": 3.1, "DD-PBE0": 3.0, "HISS": 2.4, "HSE06, relaxed": 2.9}, "range_in_decades": 0.7}, "400 °C": {"prefactor_THz": 0.26, "log10_of_the_rate_per_second": {"r²SCAN": 4.9, "HSE06": 4.9, "DD-PBE0": 4.9, "HISS": 4.4, "HSE06, relaxed": 4.8}, "range_in_decades": 0.5}}}, {"hop": "F moves to another place", "its_move_Å": 2.74, "its_metals": {"kept": "In", "lost": "In", "gained": "In"}, "saddles_on_the_way": 1, "film's_change": {"furthest_move": "F by 2.74 Å", "move_over_0.5_Å": "1 F, 6 O, 1 Zn and 1 In", "bonds_broken": "4 In–O and 2 Zn–O", "bonds_made": "3 In–O and 1 Zn–O"}, "saddle": {"its_unstable_mode_moves_most": "F", "its_anions": [{"atom": "F", "its_metals_(and_how_many_O_each_has)": "In at 2.09 Å (5 O), In at 2.12 Å (4 O)", "Bader_charge_e": -0.79}], "atoms_within_3.5_Å_of_the_moving_F_xyz": "F 0.00 0.00 0.00; In -0.01 -1.19 -1.72; In 1.41 -0.10 1.58; O -0.57 0.20 2.39; O 1.28 0.62 -2.17; O -1.86 -0.05 -2.03; O 2.94 -0.23 0.09; In 1.19 2.54 -1.29; In -2.15 1.32 1.82; O -0.98 -2.85 -0.96; O 1.87 -2.18 -1.55; O -1.86 2.74 0.34; In -2.36 -2.38 0.44; O 2.23 2.49 0.53; Ga 2.83 -0.54 -1.88; O -3.24 -0.49 1.05", "imaginary_wavenumber_cm⁻¹": 57}, "end": {"it_is": "a fluoride ion", "its_anions": [{"atom": "F", "its_metals_(and_how_many_O_each_has)": "In at 2.08 Å (5 O), In at 2.17 Å (5 O)", "Bader_charge_e": -0.79}]}, "end_over_the_start_eV": {"r²SCAN": 0.8, "HSE06": 0.72, "DD-PBE0": 0.72, "HISS": 0.68, "HSE06, relaxed": 0.69}, "barrier_eV": {"r²SCAN": 1.11, "HSE06": 1.01, "DD-PBE0": 1.01, "HISS": 0.93, "HSE06, relaxed": 1.0}, "barrier's_range_across_methods": {"eV": 0.18, "percent_of_their_mean": 18}, "zero-point_change_eV": 0.05, "rates": {"100 °C": {"prefactor_THz": 0.063, "log10_of_the_rate_per_second": {"r²SCAN": -4.2, "HSE06": -2.8, "DD-PBE0": -2.8, "HISS": -1.8, "HSE06, relaxed": -2.7}, "range_in_decades": 2.4}, "250 °C": {"prefactor_THz": 0.074, "log10_of_the_rate_per_second": {"r²SCAN": 0.2, "HSE06": 1.1, "DD-PBE0": 1.1, "HISS": 1.9, "HSE06, relaxed": 1.2}, "range_in_decades": 1.7}, "400 °C": {"prefactor_THz": 0.08, "log10_of_the_rate_per_second": {"r²SCAN": 2.6, "HSE06": 3.3, "DD-PBE0": 3.3, "HISS": 3.9, "HSE06, relaxed": 3.4}, "range_in_decades": 1.3}}}], "barriers_of_the_other_hops_that_were_found,_in_r²SCAN_at_the_lower_cutoff_eV": [1.25, 1.29, 1.79, 1.86], "notes": ["While its hops were searched, it settled 0.17 eV under the first search's lowest form, in r²SCAN, and they start from there."]}], "note_on_the_runs": "A run of rough relaxations has up to four, with the time of all and the steps of the longest.", "run_times": ["rough r²SCAN relaxations of a search, in our DFT code, 13 runs (175 atoms): 171 to 3,370 s each on 4 vCPUs (AMD EPYC, AMD EPYC 9755, Intel Xeon).", "rough r²SCAN bands, with their saddles and descents, in our DFT code, 73 runs (175 atoms): 192 to 9,269 s each on 4 vCPUs (AMD EPYC, AMD EPYC 9755, Intel Xeon).", "r²SCAN saddle search and single point, in our DFT code, 2 runs (175 atoms): 603 to 821 s each on 8 vCPUs (Intel Xeon).", "single points in HSE06, DD-PBE0, HISS, with the search for lower states, in our DFT code, 3 runs (175 atoms): 41 to 78 s each on one H100.", "HSE06 saddle search and single point, in our DFT code, 2 runs (175 atoms): 34 to 40 s each on one H100.", "r²SCAN relaxation and single point, in our DFT code, 2 runs (175 atoms): 245 to 265 s each on 8 vCPUs (AMD EPYC).", "HSE06 relaxation and single point, in our DFT code (175 atoms): 403 s on 16 vCPUs (AMD EPYC).", "the whole cell's rough r²SCAN force constants, by finite differences, in our DFT code (175 atoms): 235 s on one H100.", "the whole cell's rough r²SCAN force constants, by finite differences, in our DFT code, 2 runs (175 atoms): 14,808 to 17,669 s each on 4 vCPUs (AMD EPYC).", "single points in HSE06, DD-PBE0, HISS, with the search for lower states, in our DFT code (175 atoms): 855 s on 16 vCPUs (AMD EPYC).", "HSE06 relaxation and single point, in our DFT code (175 atoms): 35 s on one H100."]}